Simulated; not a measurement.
{"film": "amorphous In–Ga–Zn oxide (In:Ga:Zn = 4:2:3)", "defect": "one added O", "series": "Added O atoms in amorphous In–Ga–Zn oxide (In:Ga:Zn = 4:2:3), from site to site", "method": "Plane-wave PAW DFT in our DFT code, at the one k-point (¼, ¼, ¼) and at the film's own fixed lattice. r²SCAN found the structures, with the middle of a smooth cutoff at 330 eV in the searches and then at 540 eV. HSE06, DD-PBE0 and HISS are single points at those structures, at 510 eV. DD-PBE0 has 1/ε∞ = 0.267 of exact exchange, by the film's calculated ε∞, and HISS is a double range-separated hybrid. An even number of electrons was relaxed without spin, and then tested for a lower magnetic state in r²SCAN, but in the hybrids only at a peroxide's saddles with a narrow gap. \"HSE06, relaxed\" is no single point, but has each structure converged again in HSE06. At each charge DFT relaxed starting structures about the site. Where a first round of those gave a form of the wanted sort, with an even number of electrons, a learned potential proposed more. The lowest form of that sort was taken, which needn't be the lowest in the cell. Where hops were searched, it then settled, step by step, into any lower minimum that it reaches with its charge kept, either over less than 0.2 eV or, if that minimum is no hop away, by a way no higher than its lowest hop. The film wasn't annealed about it. At −2 the added O is an oxide ion like the rest, and is taken to be the one that is left over when all O are matched to the perfect film's sites by the least movement. At 0 two O are bonded, as a peroxide. The first starts lay within about 3.5 Å of the chosen O, and were followed wherever they relaxed to. The charge −1, which has one hole within 4.2 Å of the added O, was searched from their forms. A single hole counts as trapped if two atoms have at least 0.45 of its spin in r²SCAN, by Hirshfeld's moments. r²SCAN tends to spread a hole, and to distort the film too little about it. It may find none where a hybrid would, and the hybrids' single points may bind one too weakly. That, or a missed form, would make the correlation energy U too low. So a hole was also relaxed in HSE06 directly, with the metals pushed back from one O near the defect, and the spin set there. It began from r²SCAN's lowest minimum, or from the form with no hole, and r²SCAN's starts may include its result. In \"HSE06, relaxed\", levels and comparisons between sites take the lower of the two forms, unless that hole went over 4.2 Å away. Where it's over 0.1 eV the lower, those comparisons leave out the other methods' values that involve this charge, as a film's means always do. They leave out those values in every method where HSE06's hole didn't stay at the defect, and r²SCAN's lies over 0.2 eV above one that spread or went elsewhere. A hop moves the defect by over 1.5 Å, or changes which anions are bonded to each other. It keeps its charge all the way, and in r²SCAN has a barrier back of at least 0.15 eV. Ways on which the charge leaves for a band weren't aimed at, and don't count. An oxide ion often moves by pushing on the next, so any O within 3 Å of it may make that move. But where the spare's own place moves no more than 1.5 Å, it's called a rearrangement, and isn't ranked among the ion's hops. A peroxide's paths were searched without spin, so a lower one on which its two holes part would be missed. A hop's barrier is r²SCAN's highest saddle over the start, with no zero-point energy or correction for images. Where it has several, those within 0.1 eV of that one were tested too, and some lower ones, as where its prefactor is large. So was every saddle at which a peroxide's bond is over 1.6 Å long, or shared with a third O, as the hybrids raise those. Its rate adds the waiting time over any of them that lengthens the wait by a quarter or more in some method. An untested one may still be the slowest. A rate is along that one way, and counts no time in any minimum but the start. A hop's end may fall further. A single hop may be undone, so these aren't the activation energies of diffusion. Climbing-image nudged elastic bands (NEBs) ran towards the likeliest neighbouring minima. A saddle was sought at each hump, and any that converged was relaxed down both sides, until saddles, or NEBs with no hump, joined the two ends, or a few rounds had run. The lowest hops found are given, with each sort of end in turn. Rates are from harmonic transition-state theory with quantum modes and no thermal expansion, times Skodje and Truhlar's tunnelling factor for a parabolic barrier. A prefactor is one saddle's rate divided by exp(−barrier/kT), so it includes the zero-point energy, which the barrier leaves out. Every method's rate has r²SCAN's prefactor, in which any other mode within 15 cm⁻¹ of zero counts as 15. The modes are the whole cell's, at the lower cutoff. Structures and charges are r²SCAN's. A way that was still unjoined after a few rounds of NEBs was dropped, unless those put it under every joined hop, in which case more were run. In, Ga and Zn count as bonded to O, F or N within 2.65, 2.35 and 2.5 Å, and to Cl within 0.35 more. Two anions are bonded within 2.1 Å, or 2.3 with Cl. A metal's count of O leaves out an added O₂. Its bond to O is broken or made if it passes that length by 0.15 Å on both sides.", "film's_making": "The film is modelled by 6 cubic, periodic and stoichiometric cells of 168 atoms, with no surface and no hydrogen of their own. A learned potential cooled each from a melt, at 10 K/ps from 1,900 to 700 K, at no pressure. 2 more of this film's cells were dropped for beginning to crystallise. r²SCAN relaxed the cells to zero pressure, though a cube keeps a shear stress of about 1 GPa, and aged them: it put a vacancy (neutral, and +2) or a proton at each O, or a hydride beside each metal atom, relaxed, undid that and relaxed again, and kept any form that was over 0.04 eV lower with no O–O or metal–metal bond. A wider search can still find lower ones. A sputtered or ALD film isn't made so, and its structure may differ.", "known_errors": "At 14 sites of seven such defects in two compositions, r²SCAN's search was repeated with about twice the starts and paths. Two, of F and Cl in an O's place, found lower starts and hadn't ended. Of the others' 14 lowest barriers, eight stayed within 0.05 eV, and six fell, by 3 to 23%, so a lower hop is often missed. Converged again in cells four times as large, in r²SCAN at the lower cutoff, 13 barriers moved by 0.06 eV (root mean square; 4% of their mean), and one of them by about 20%. Another, which moves 26 atoms, didn't converge there. At the same structures, 94 r²SCAN barriers, none of them O₂'s, differed in VASP by 0.05 eV (root mean square; 4% of their mean), and the oxide ion's by 9%. Against the RPA at the same structures, 131 barriers of F, Cl, N₂ and the oxide ion differed by 8% in r²SCAN, 4% in HSE06, 5% in DD-PBE0 and 14% in HISS (root mean squares, over their mean of 1.3 eV). But 31 of a peroxide were on average 5% under the RPA's in r²SCAN, and 28% over it in HSE06, 33% in DD-PBE0 and 55% in HISS. These defects' prefactors weren't tested, and nor was the harmonic approximation.", "lab_check": "We know of no measured barrier or rate that is surely this defect's, so these values are unchecked.", "cell": {"atoms": "In32 Ga16 Zn24 O96", "side_Å": 12.93, "film's_density_g/cm³": 6.04}, "site": "cell 2, site 113, an O that was chosen at random, apart from its cell's others", "charges": [{"charge": "−2", "start": {"it_is": "an oxide ion", "its_anions": [{"atom": "O", "its_metals_(and_how_many_O_each_has)": "Zn at 1.96 Å (5 O), In at 2.15 Å (6 O), In at 2.27 Å (6 O), In at 2.36 Å (6 O)", "Bader_charge_e": -1.29}]}, "other_charges'_lowest_forms,_with_electrons_at_the_conduction_edge": {"0": {"away_Å": 4.7, "over_this_start,_with_that_move_but_no_barrier_eV": {"r²SCAN": 1.87, "HSE06": 2.05, "DD-PBE0": 2.78, "HISS": 2.72, "HSE06, relaxed": 2.09}}, "−1": {"away_Å": 0.3, "over_this_start,_with_that_move_but_no_barrier_eV": {"r²SCAN": 0.84, "HSE06": 1.2, "DD-PBE0": 1.58, "HISS": 1.7, "HSE06, relaxed": 1.23}}}, "search": "89 relaxations at neighbouring places, 74 NEBs and 65 saddles, some of which may be the same", "hops": [{"hop": "the spare oxide ion moves on", "the_spare's_place_moves,_whichever_O_takes_it,_by_Å": 3.78, "saddles_on_the_way": 2, "film's_change": {"furthest_move": "O by 1.51 Å", "move_over_0.5_Å": "3 O, 1 In and 1 Zn", "bonds_broken": "4 In–O and 1 Zn–O", "bonds_made": "2 In–O, 1 Ga–O and 2 Zn–O"}, "saddle": {"its_unstable_mode_moves_most": "O", "moving_O's_metals": "Zn at 1.90 Å (5 O), In at 2.09 Å (5 O), In at 2.10 Å (6 O)", "atoms_within_3.5_Å_of_the_moving_O_xyz": "O 0.00 0.00 0.00; Zn 0.07 0.69 1.76; In 1.62 0.91 -0.96; In -0.83 -1.20 -1.50; Ga -1.89 1.81 -0.26; O 0.82 -0.25 -2.50; O 2.16 0.97 1.22; O -0.81 2.33 1.15; O -1.95 0.73 -1.78; O -1.62 -2.35 0.25; O -1.69 -0.47 2.52", "imaginary_wavenumber_cm⁻¹": 101}, "end": {"it_is": "an oxide ion", "its_anions": [{"atom": "O", "its_metals_(and_how_many_O_each_has)": "Ga at 1.85 Å (5 O), Ga at 1.94 Å (5 O), Zn at 2.00 Å (5 O)", "Bader_charge_e": -1.32}]}, "end_over_the_start_eV": {"r²SCAN": 0.52, "HSE06": 0.67, "DD-PBE0": 0.7, "HISS": 0.9}, "barrier_eV": {"r²SCAN": 0.75, "HSE06": 0.91, "DD-PBE0": 0.95, "HISS": 1.17, "HSE06, relaxed": 0.91}, "barrier's_range_across_methods": {"eV": 0.42, "percent_of_their_mean": 45}, "zero-point_change_eV": -0.07, "other_saddles_that_slow_it": [{"over_r²SCAN's_highest_eV": {"r²SCAN": -0.04, "HSE06": -0.09, "DD-PBE0": -0.1, "HISS": -0.16}, "imaginary_wavenumber_cm⁻¹": 53, "zero-point_change_eV": -0.06, "prefactor_THz": {"100 °C": 23.0, "250 °C": 18.0, "400 °C": 16.0}}], "rates": {"100 °C": {"prefactor_THz": 23.0, "log10_of_the_rate_per_second": {"r²SCAN": 3.2, "HSE06": 1.0, "DD-PBE0": 0.6, "HISS": -2.4, "HSE06, relaxed": 1.0}, "range_in_decades": 5.6}, "250 °C": {"prefactor_THz": 17.0, "log10_of_the_rate_per_second": {"r²SCAN": 5.9, "HSE06": 4.4, "DD-PBE0": 4.1, "HISS": 2.0, "HSE06, relaxed": 4.4}, "range_in_decades": 3.9}, "400 °C": {"prefactor_THz": 14.0, "log10_of_the_rate_per_second": {"r²SCAN": 7.4, "HSE06": 6.2, "DD-PBE0": 6.0, "HISS": 4.4, "HSE06, relaxed": 6.3}, "range_in_decades": 3.0}}, "notes": ["At the end, relaxing in HSE06 led to another structure, with a move of 0.5 Å, so that has no value.", "Its rates count the other saddle given too, while the barrier and the prefactor beside them are those of r²SCAN's highest alone. A height over it is from single points at both saddles, as the search left them, with spin tested only at a narrow gap. Relaxed HSE06 takes HSE06's."]}, {"hop": "the spare oxide ion moves on", "the_spare's_place_moves,_whichever_O_takes_it,_by_Å": 4.44, "saddles_on_the_way": 2, "film's_change": {"furthest_move": "O by 2.76 Å", "move_over_0.5_Å": "2 O", "bonds_broken": "4 In–O", "bonds_made": "1 In–O, 2 Ga–O and 3 Zn–O"}, "saddle": {"its_unstable_mode_moves_most": "O", "moving_O's_metals": "Zn at 1.85 Å (4 O), Ga at 1.94 Å (5 O), Zn at 2.08 Å (5 O), In at 2.57 Å (7 O)", "atoms_within_3.5_Å_of_the_moving_O_xyz": "O 0.00 0.00 0.00; Zn -0.93 1.51 -0.51; Ga 1.84 0.12 -0.60; Zn -1.58 -1.04 0.87; O 2.16 -0.53 1.17; O -0.23 -2.54 0.13; In 0.50 0.91 2.35; O 1.42 1.76 -1.39; Ga 1.20 -2.07 1.27; O -2.79 0.40 0.18; O -1.35 0.02 2.52; O 1.82 -1.33 -1.88; O -1.18 2.49 1.24; In -0.28 -2.29 -2.00; O 1.94 2.17 1.44; O -2.30 -1.18 -2.25; O -1.13 2.45 -2.12", "imaginary_wavenumber_cm⁻¹": 108}, "end": {"it_is": "an oxide ion", "its_anions": [{"atom": "O", "its_metals_(and_how_many_O_each_has)": "Ga at 1.87 Å (5 O), Ga at 1.90 Å (5 O), Zn at 2.14 Å (6 O), Zn at 2.21 Å (5 O)", "Bader_charge_e": -1.31}]}, "end_over_the_start_eV": {"r²SCAN": 0.74, "HSE06": 0.74, "DD-PBE0": 0.76, "HISS": 0.91, "HSE06, relaxed": 0.7}, "barrier_eV": {"r²SCAN": 0.95, "HSE06": 0.94, "DD-PBE0": 0.95, "HISS": 0.99, "HSE06, relaxed": 0.94}, "barrier's_range_across_methods": {"eV": 0.06, "percent_of_their_mean": 6}, "zero-point_change_eV": -0.01, "rates": {"100 °C": {"prefactor_THz": 32.0, "log10_of_the_rate_per_second": {"r²SCAN": 0.6, "HSE06": 0.8, "DD-PBE0": 0.7, "HISS": 0.1, "HSE06, relaxed": 0.9}, "range_in_decades": 0.8}, "250 °C": {"prefactor_THz": 33.0, "log10_of_the_rate_per_second": {"r²SCAN": 4.3, "HSE06": 4.4, "DD-PBE0": 4.4, "HISS": 3.9, "HSE06, relaxed": 4.5}, "range_in_decades": 0.6}, "400 °C": {"prefactor_THz": 34.0, "log10_of_the_rate_per_second": {"r²SCAN": 6.4, "HSE06": 6.5, "DD-PBE0": 6.4, "HISS": 6.1, "HSE06, relaxed": 6.5}, "range_in_decades": 0.4}}}], "barriers_of_the_other_hops_that_were_found,_in_r²SCAN_at_the_lower_cutoff_eV": [1.11, 1.53, 1.62, 1.69, 1.99, 2.35], "notes": ["While its hops were searched, it settled 0.49 eV under the first search's lowest form, in r²SCAN, and they start from there."]}, {"charge": "0", "start": {"it_is": "a peroxide ion", "bonds": ["O–O at 1.482 Å"], "its_anions": [{"atom": "O", "its_metals_(and_how_many_O_each_has)": "In at 2.12 Å (6 O), In at 2.20 Å (6 O), In at 2.55 Å (6 O)", "Bader_charge_e": -0.71}, {"atom": "O", "its_metals_(and_how_many_O_each_has)": "Zn at 1.94 Å (4 O), In at 2.18 Å (6 O), Ga at 2.23 Å (5 O)", "Bader_charge_e": -0.71}]}, "other_charges'_lowest_forms,_with_electrons_at_the_conduction_edge": {"−1": {"away_Å": 4.8, "over_this_start,_with_that_move_but_no_barrier_eV": {"r²SCAN": -1.03, "HSE06": -0.85, "DD-PBE0": -1.19, "HISS": -1.02, "HSE06, relaxed": -0.86}}, "−2": {"away_Å": 4.7, "over_this_start,_with_that_move_but_no_barrier_eV": {"r²SCAN": -1.87, "HSE06": -2.05, "DD-PBE0": -2.78, "HISS": -2.72, "HSE06, relaxed": -2.09}}}, "search": "36 relaxations at neighbouring places, 16 NEBs and 18 saddles, some of which may be the same", "hops": [{"hop": "the O–O bond passes to another pair of O", "saddles_on_the_way": 1, "film's_change": {"furthest_move": "O by 1.51 Å", "move_over_0.5_Å": "3 O", "bonds_broken": "1 Ga–O", "bonds_made": "1 Ga–O"}, "saddle": {"its_unstable_mode_moves_most": "O", "bonds": ["O–O at 1.867 Å", "O–O at 2.071 Å"], "its_anions": [{"atom": "O", "its_metals_(and_how_many_O_each_has)": "Ga at 1.98 Å (5 O), Zn at 2.00 Å (5 O), Zn at 2.13 Å (4 O)", "Bader_charge_e": -0.96}, {"atom": "O", "its_metals_(and_how_many_O_each_has)": "In at 2.09 Å (6 O), In at 2.16 Å (6 O), In at 2.25 Å (6 O)", "Bader_charge_e": -1.06}, {"atom": "O", "its_metals_(and_how_many_O_each_has)": "Zn at 1.91 Å (4 O), Ga at 2.02 Å (5 O), In at 2.24 Å (6 O)", "Bader_charge_e": -0.74}], "moving_O's_metals": "Zn at 1.91 Å (4 O), Ga at 2.02 Å (5 O), In at 2.24 Å (6 O)", "atoms_within_3.5_Å_of_the_moving_O_xyz": "O 0.00 0.00 0.00; O 0.81 -1.08 -1.29; Zn 1.14 -0.57 1.43; Ga -1.16 -1.23 -1.11; O -1.38 0.92 1.24; In -0.78 2.00 -0.64; O -2.01 0.30 -1.71; O -2.03 -1.75 0.42; Zn 1.09 0.23 -2.77; O 0.45 0.21 3.08; O 0.27 3.02 0.81; Zn 2.45 -2.07 -0.36; O 1.62 -2.41 1.49; O 0.37 2.13 -2.46; O 2.94 0.36 1.46; In -2.70 -0.48 2.05; In -0.40 2.26 2.62", "imaginary_wavenumber_cm⁻¹": 268}, "end": {"it_is": "a peroxide ion", "bonds": ["O–O at 1.489 Å"], "its_anions": [{"atom": "O", "its_metals_(and_how_many_O_each_has)": "Ga at 1.90 Å (4 O), Zn at 2.00 Å (5 O), In at 2.62 Å (6 O)", "Bader_charge_e": -0.76}, {"atom": "O", "its_metals_(and_how_many_O_each_has)": "Zn at 2.00 Å (5 O), Zn at 2.05 Å (4 O)", "Bader_charge_e": -0.67}]}, "end_over_the_start_eV": {"r²SCAN": 0.33, "HSE06": 0.35, "DD-PBE0": 0.36, "HISS": 0.46, "HSE06, relaxed": 0.36}, "barrier_eV": {"r²SCAN": 0.8, "HSE06": 1.22, "DD-PBE0": 1.28, "HISS": 1.62, "HSE06, relaxed": 1.23}, "barrier's_range_across_methods": {"eV": 0.81, "percent_of_their_mean": 66}, "zero-point_change_eV": -0.04, "rates": {"100 °C": {"prefactor_THz": 14.0, "log10_of_the_rate_per_second": {"r²SCAN": 2.3, "HSE06": -3.3, "DD-PBE0": -4.1, "HISS": -8.7, "HSE06, relaxed": -3.5}, "range_in_decades": 11.0}, "250 °C": {"prefactor_THz": 12.0, "log10_of_the_rate_per_second": {"r²SCAN": 5.3, "HSE06": 1.3, "DD-PBE0": 0.7, "HISS": -2.5, "HSE06, relaxed": 1.2}, "range_in_decades": 7.8}, "400 °C": {"prefactor_THz": 11.0, "log10_of_the_rate_per_second": {"r²SCAN": 7.0, "HSE06": 3.9, "DD-PBE0": 3.5, "HISS": 0.9, "HSE06, relaxed": 3.8}, "range_in_decades": 6.1}}}], "barriers_of_the_other_hops_that_were_found,_in_r²SCAN_at_the_lower_cutoff_eV": [1.3, 1.65, 1.97], "notes": ["r²SCAN's search also met a minimum 0.39 eV under the start, with the defect 3.6 Å away and 3 of the atoms moved by over 0.5 Å.", "In r²SCAN, HSE06, DD-PBE0, HISS and relaxed HSE06, another charge's lowest form lies under the top of every hop that was found, so it may sooner change its charge in a film that has free electrons. Doing so in place may take more."]}], "note_on_the_runs": "A run of rough relaxations has up to four, with the time of all and the steps of the longest.", "run_times": ["rough r²SCAN relaxations of a search, in our DFT code, 34 runs (169 atoms): 227 to 2,729 s each on 4 vCPUs (AMD EPYC, AMD EPYC 9755, Intel Xeon).", "rough r²SCAN bands, with their saddles and descents, in our DFT code, 90 runs (169 atoms): 233 to 5,575 s each on 4 vCPUs (AMD EPYC, AMD EPYC 9755, Intel Xeon).", "r²SCAN saddle search and single point, in our DFT code, 3 runs (169 atoms): 275 to 2,113 s each on 8 vCPUs (Intel Xeon).", "single points in HSE06, DD-PBE0, HISS, with the search for lower states, in our DFT code, 5 runs (169 atoms): 38 to 48 s each on one H100.", "HSE06 saddle search and single point, in our DFT code, 2 runs (169 atoms): 29 to 30 s each on one H100.", "r²SCAN relaxation and single point, in our DFT code, 3 runs (169 atoms): 351 to 451 s each on 8 vCPUs (Intel Xeon).", "HSE06 relaxation and single point, in our DFT code, 3 runs (169 atoms): 23 to 28 s each on one H100.", "the whole cell's rough r²SCAN force constants, by finite differences, in our DFT code, 6 runs (169 atoms): 180 to 250 s each on one H100.", "single points in HSE06, DD-PBE0, HISS, with the search for lower states, in our DFT code (169 atoms): 698 s on 16 vCPUs (AMD EPYC).", "HSE06 saddle search and single point, in our DFT code (169 atoms): 1,858 s on 16 vCPUs (Intel Xeon).", "single points in r²SCAN, HSE06, DD-PBE0, HISS, with the search for lower states, in our DFT code, 2 runs (169 atoms): 40 s each on one H100."]}